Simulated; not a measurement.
{"series": "Ordered monolayers: R = phenyl; bare MgO(100); 3.25 molecules per nm²", "what_changes": "the head", "about": "These values are gathered from the members' own records, and the series may have further members that aren't given here. A pair of members is compared in the methods that have both. The methods disagree on it if two put it in opposite orders, each by more than any stated margin, and it's otherwise too close to tell if one is within that margin. Signs are counted likewise. A percentage is null where the mean size is within the margin. Agreement between methods doesn't show that they're right.", "quantities": [{"quantity": "the energy of the equation, per molecule, in eV", "methods_and_checks": ["Plane-wave PAW DFT in VASP 6.6.1, at 0 K with no vibrations. rev-vdW-DF2 relaxed the structures, and r²SCAN+rVV10, optB88-vdW and BEEF-vdW are single points on those. These calculations missed our marks against measured monolayers, as their changes of work function are off by 69 to 87%, mostly too negative, and their energies are unchecked. A second, harder search of 55 random layers found a packing over 0.1 eV lower for 3 of them, by up to 0.3 eV (16%). It moved their changes of work function, which depend strongly on the packing, by about 0.14 eV (12%) on average, and by up to 1.6 eV."], "members": [{"member": "R–COOH → RCOO* + H*", "rev-vdW-DF2": -1.68, "r²SCAN+rVV10": -1.95, "optB88-vdW": -1.92, "BEEF-vdW": -1.41}, {"member": "R–NH₂ → RNH₂*", "rev-vdW-DF2": -0.94, "r²SCAN+rVV10": -1.05, "optB88-vdW": -1.15, "BEEF-vdW": -0.73}, {"member": "R–OH → RO* + H*", "note": "Protons moved as it relaxed. In each cell the molecules have given 1 to the face, where by the equation they give 2. The values are of the relaxed structure.", "rev-vdW-DF2": -1.16, "r²SCAN+rVV10": -1.31, "optB88-vdW": -1.35, "BEEF-vdW": -0.87}, {"member": "R–PO(OH)₂ → RPO₃H* + H*", "rev-vdW-DF2": -2.5, "r²SCAN+rVV10": -2.79, "optB88-vdW": -2.79, "BEEF-vdW": -2.23}, {"member": "R–SH → RS* + H*", "note": "Protons moved as it relaxed. In each cell the molecules have given 1 to the face, where by the equation they give 2. The values are of the relaxed structure.", "rev-vdW-DF2": -0.86, "r²SCAN+rVV10": -1.0, "optB88-vdW": -1.04, "BEEF-vdW": -0.54}, {"member": "R–SO₃H → RSO₃* + H*", "rev-vdW-DF2": -2.27, "r²SCAN+rVV10": -2.55, "optB88-vdW": -2.53, "BEEF-vdW": -2.06}], "agreement": {"margin": 0.1, "all methods": {"on_each_member's_sign": {"agree": 6, "disagree": 0}, "on_each_pair's_order": {"agree": 14, "disagree": 0, "too_close_to_tell": 1}}, "r²SCAN+rVV10 against rev-vdW-DF2": {"on_each_member's_sign": {"agree": 6, "disagree": 0}, "on_each_pair's_order": {"agree": 14, "disagree": 0, "too_close_to_tell": 1}, "mean_difference": -0.207, "mean_absolute_difference_as_percent_of_the_mean_size": 13.2, "mean_absolute_difference_in_changes_between_members_as_percent_of_their_mean_size": 11.3}, "optB88-vdW against rev-vdW-DF2": {"on_each_member's_sign": {"agree": 6, "disagree": 0}, "on_each_pair's_order": {"agree": 14, "disagree": 0, "too_close_to_tell": 1}, "mean_difference": -0.228, "mean_absolute_difference_as_percent_of_the_mean_size": 14.6, "mean_absolute_difference_in_changes_between_members_as_percent_of_their_mean_size": 6.2}, "BEEF-vdW against rev-vdW-DF2": {"on_each_member's_sign": {"agree": 6, "disagree": 0}, "on_each_pair's_order": {"agree": 14, "disagree": 0, "too_close_to_tell": 1}, "mean_difference": 0.262, "mean_absolute_difference_as_percent_of_the_mean_size": 16.7, "mean_absolute_difference_in_changes_between_members_as_percent_of_their_mean_size": 6.2}}}, {"quantity": "the change of work function, in eV", "methods_and_checks": ["Plane-wave PAW DFT in VASP 6.6.1, at 0 K with no vibrations. rev-vdW-DF2 relaxed the structures, and r²SCAN+rVV10, optB88-vdW and BEEF-vdW are single points on those. These calculations missed our marks against measured monolayers, as their changes of work function are off by 69 to 87%, mostly too negative, and their energies are unchecked. A second, harder search of 55 random layers found a packing over 0.1 eV lower for 3 of them, by up to 0.3 eV (16%). It moved their changes of work function, which depend strongly on the packing, by about 0.14 eV (12%) on average, and by up to 1.6 eV."], "members": [{"member": "R–COOH → RCOO* + H*", "rev-vdW-DF2": 0.45, "r²SCAN+rVV10": 0.52, "optB88-vdW": 0.45, "BEEF-vdW": 0.55}, {"member": "R–NH₂ → RNH₂*", "rev-vdW-DF2": -0.59, "r²SCAN+rVV10": -0.6, "optB88-vdW": -0.61, "BEEF-vdW": -0.59}, {"member": "R–OH → RO* + H*", "note": "Protons moved as it relaxed. In each cell the molecules have given 1 to the face, where by the equation they give 2. The values are of the relaxed structure.", "rev-vdW-DF2": 0.59, "r²SCAN+rVV10": 0.66, "optB88-vdW": 0.59, "BEEF-vdW": 0.65}, {"member": "R–PO(OH)₂ → RPO₃H* + H*", "rev-vdW-DF2": 0.33, "r²SCAN+rVV10": 0.42, "optB88-vdW": 0.34, "BEEF-vdW": 0.44}, {"member": "R–SH → RS* + H*", "note": "Protons moved as it relaxed. In each cell the molecules have given 1 to the face, where by the equation they give 2. The values are of the relaxed structure.", "rev-vdW-DF2": 0.54, "r²SCAN+rVV10": 0.58, "optB88-vdW": 0.55, "BEEF-vdW": 0.61}, {"member": "R–SO₃H → RSO₃* + H*", "rev-vdW-DF2": -0.52, "r²SCAN+rVV10": -0.45, "optB88-vdW": -0.53, "BEEF-vdW": -0.42}], "agreement": {"margin": 0.3, "all methods": {"on_each_member's_sign": {"agree": 6, "disagree": 0}, "on_each_pair's_order": {"agree": 8, "disagree": 0, "too_close_to_tell": 7}}, "r²SCAN+rVV10 against rev-vdW-DF2": {"on_each_member's_sign": {"agree": 6, "disagree": 0}, "on_each_pair's_order": {"agree": 8, "disagree": 0, "too_close_to_tell": 7}, "mean_difference": 0.055, "mean_absolute_difference_as_percent_of_the_mean_size": 11.6, "mean_absolute_difference_in_changes_between_members_as_percent_of_their_mean_size": 6.4}, "optB88-vdW against rev-vdW-DF2": {"on_each_member's_sign": {"agree": 6, "disagree": 0}, "on_each_pair's_order": {"agree": 8, "disagree": 0, "too_close_to_tell": 7}, "mean_difference": -0.00167, "mean_absolute_difference_as_percent_of_the_mean_size": 1.7, "mean_absolute_difference_in_changes_between_members_as_percent_of_their_mean_size": 2.3}, "BEEF-vdW against rev-vdW-DF2": {"on_each_member's_sign": {"agree": 6, "disagree": 0}, "on_each_pair's_order": {"agree": 8, "disagree": 0, "too_close_to_tell": 7}, "mean_difference": 0.0733, "mean_absolute_difference_as_percent_of_the_mean_size": 14.6, "mean_absolute_difference_in_changes_between_members_as_percent_of_their_mean_size": 7.6}}}]}